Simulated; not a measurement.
{"film": "amorphous In–Ga–Zn oxide (In:Ga:Zn = 2:3:1)", "defect": "a doubly ionised oxygen vacancy", "series": "Oxygen vacancies in whole cells of amorphous In–Ga–Zn oxides, from film to film", "method": "Plane-wave PAW DFT in our DFT code, at the one k-point (¼, ¼, ¼) and at the film's own fixed lattice. r²SCAN found the structures, with the middle of a smooth cutoff at 330 eV in the searches and then at 540 eV. HSE06, DD-PBE0 and HISS are single points at those structures, at 510 eV. DD-PBE0 has 1/ε∞ = 0.282 of exact exchange, by the film's calculated ε∞, and HISS is a double range-separated hybrid. An even number of electrons was relaxed without spin, and then tested for a lower magnetic state in r²SCAN, but not in the hybrids. \"HSE06, relaxed\" has each structure converged again in HSE06. The search alone was at the k-point (½, ½, ½). A site is named by the metals about its O in the perfect film. A vacancy's site is the O's place that is left over when all O are matched to those by the least movement. The vacancy was relaxed at every O, and again with each near O halfway into it. Further starts came from a learned potential, which relaxed nine hard shakes at every O, and annealed the 16 lowest sites for 16 ps at up to 900 K. The neutral vacancy was relaxed at every O and about the lowest ionised forms, with metals drawn together, but had no anneal of its own, which may raise the level. A neutral form counts only if it keeps its electrons, though one that gives them to the conduction band may lie lower. A minimum or a hop wasn't kept if its atoms that move over 0.5 Å (16 or more, for a neutral form) form a chain across the cell, and so join their own images. A glass can relax for good when it's disturbed. So at low or limiting minima the defect was undone and the film relaxed, and any gain of over 0.05 eV was added back there, and at each minimum that is nearer to that film than to the first. That test can miss a gain, so a low site may still owe some of its depth to one. It can also find a gain that a form hadn't taken, which puts that form too high. A vacancy's O was put back in its own place and in other holes, 24 of them for the lowest sites. Hops between those minima were then tried in rounds, the likeliest to carry the flow first, by nudged elastic bands, and each saddle was converged and relaxed down both sides. It gets the lesser of their gains, and lies no lower than either. A converged elastic band also joins its own ends, at its top, and a low one that failed to was run longer, with twice the images. A band can step over a narrow saddle or a gain, or pass through a minimum or a hop that spans the cell, and so may join its ends too low. A minimum's chain across the cell was counted from the first film. But once the search had ended, up to two refused minima of charge +2 were tested further, if they lay over 0.05 eV under the lowest and had no chain as counted from a film that had relaxed for good. Each was kept if it stayed that low after more tests for a gain, and also after allowing for its change against plain vacancies in a cell four times as large. A gain that those tests found was also added back at any kept minimum that is nearer to its film than to every earlier one. The long-range barrier is the top of the lowest way that was found from a site to its own periodic image, over the cell's lowest site, without the zero-point energy. The diffusivity D is that of one defect in equilibrium on the whole periodic network, as the mean of three axes. The search aims at the lowest way in any direction, so D is often that of one channel, which repeats from cell to cell. Rates are from harmonic transition-state theory with quantum modes and no thermal expansion, times Skodje and Truhlar's tunnelling factor for a parabolic barrier. A prefactor is one saddle's rate divided by exp(−barrier/kT), so it includes the zero-point energy, which the barrier leaves out. Every method's rate has r²SCAN's prefactor, in which any other mode within 15 cm⁻¹ of zero counts as 15. The modes are the whole cell's, at the search's settings. A site's share of the time includes its vibrations' free energy, and a rate from the lowest site counts only for that site's share. Only the sites and saddles that matter most were converged at 540 eV, and have their own hybrids and modes. The rest keep the search's energies, moved as those moved on average, though a hybrid can reorder them by a few tenths of an eV. A linear fit of ours, of the hybrids' energies to interatomic distances, then picked any further minima of charge +2 that a hybrid might put under the lowest, and up to three of those were converged too. One was passed over if it lay in another relaxed film, or if its own or a neighbour's undoing showed a gain in r²SCAN, or by that fit one of over half its depth in a hybrid. No value is the fit's. It also picked saddles to converge, where their assumed heights made a hybrid's way across seem too low or too high. A step's free energy is never taken as lower than that of either end. Where unconverged minima more than halved D in that way, the weightiest were converged too. A missed hop would make D too low, and a missed deeper site too high. A real film also has rarer and deeper sites than one cell, and other defects that trap, so fewer defects should move more slowly there. A formation energy has the Fermi level at the same method's conduction edge, with the atoms at rest, counts O from ½O₂ and H from ½H₂, and has Kumagai and Oba's correction for a charge's images, as the mean over the cell's converged structures at that charge. The level is the Fermi level at which the lowest forms that were found at the two charges tie, wherever they lie in the cell. It's counted from that edge, so one in the gap is negative. D is the vacancy's, as the net flow of O that it carries, and not a tracer's. D at the edge is for the Fermi level at the conduction edge, if the ionised vacancy freely becomes the cell's lowest neutral one, which is assumed not to move. That one's hops would raise it, and a lower neutral form would lower it. It leaves out the charge +1, and the change in vibrations between those two. In, Ga and Zn count as bonded to O within 2.65, 2.35 and 2.5 Å, and to H within 2.45, 2.2 and 2.25. A bond to O is broken or made if it passes that by 0.15 Å on both sides.", "film's_making": "The film is modelled by 8 cubic, periodic and stoichiometric cells of 174 atoms, with no surface and no hydrogen of their own. A learned potential cooled each from a melt, at 10 K/ps from 1,900 to 700 K, at no pressure. r²SCAN relaxed the cells to zero pressure, though a cube keeps a shear stress of about 1 GPa, and aged them: it put a vacancy (neutral, and +2) or a proton at each O, or a hydride beside each metal atom, relaxed, undid that and relaxed again, and kept any form that was over 0.04 eV lower with no O–O or metal–metal bond. A wider search can still find lower ones. A sputtered or ALD film isn't made so, and its structure may differ.", "known_errors": "An ionised vacancy's change fills much of so small a cell, so one cell's figures are rough. In six cells of different compositions, r²SCAN's search went on with more starts at every O, about 65% more hops and a longer anneal at 1,000 K. That found a lower way across in three, by 0.10 to 0.32 eV, and moved the barrier by 0.13 eV (root mean square; 9%) and D at 300 °C by 0.9 of a decade. In 12 cells the lowest site and the two weightiest saddles were converged again in a cell eight times as large, in r²SCAN at the lower cutoff and with no new search. The heights of 19 saddles moved by 0.27 eV (root mean square; 19% of the mean barrier), and by up to 0.8, while 5 didn't converge. None of those cells was of lowered density. A minimum that is nearer to several relaxed films than to the first takes the greatest of their gains, which may be too much. At the search's own sites every method takes r²SCAN's gain, which the lowest has in about a third of the cells. Some of a site's depth in a hybrid may be a gain of the film's that r²SCAN lacks. The remaining tests were of single hops in such films. At the full cutoff and with opposite finite differences, 12 hops' r²SCAN prefactors moved by 0.08 of a decade (root mean square; 20%), but the harmonic approximation itself wasn't tested. At the same structures, 31 r²SCAN barriers differed in VASP by 0.05 eV (root mean square; 6%). Against the RPA at the same structures, 36 barriers of defects with H were on average 12% lower in r²SCAN, and 7 to 8% in HSE06 and DD-PBE0, while HISS's scattered by 12%. For 24 of bare vacancies, the root mean square difference was 5% in HSE06 and DD-PBE0, 10% in r²SCAN and 14% in HISS.", "lab_check": "We found no measured barrier or rate that is known to be this defect's, so these values are unchecked. Models of films' anneals and transistors' drift that were built on like calculations have missed their tests against measurements.", "cell": {"name": "cell 8", "atoms": "In24 Ga36 Zn12 O102", "side_Å": 12.92, "film's_density_g/cm³": 5.81, "defects_per_cm³": "5e+20"}, "search": "775 relaxations and 630 tried hops gave 601 minima and 310 saddles that were kept. Of those, 6 sites and 10 tops were converged at 540 eV and kept, which in r²SCAN at 300 °C have 99% of the defect's time and 95% of the resistance. The main ones are given.", "lowest_sites": [{"site": "O 86 (Ga3)", "film's_change": {"furthest_move": "O by 2.23 Å", "move_over_0.5_Å": "6 O, 2 Ga and 1 In", "bonds_broken": "4 In–O, 4 Ga–O and 1 Zn–O", "bonds_made": "4 In–O, 5 Ga–O and 2 Zn–O"}, "over_the_lowest_eV": {"r²SCAN": 0.0, "HSE06": 0.01, "DD-PBE0": 0.08, "HISS": 0.28, "HSE06, relaxed": 0.0}, "share_of_the_defect's_time_in_r²SCAN": {"100 °C": "56%", "400 °C": "19%"}, "notes": ["Here or in a minimum beside it the film itself has relaxed for good, for which 0.09 eV, from the search, was added to every method's energy."]}, {"site": "O 86 (Ga3)", "film's_change": {"furthest_move": "O by 2.31 Å", "move_over_0.5_Å": "9 O, 3 Ga, 2 In and 1 Zn", "bonds_broken": "3 In–O, 4 Ga–O and 3 Zn–O", "bonds_made": "3 In–O, 4 Ga–O and 3 Zn–O"}, "over_the_lowest_eV": {"r²SCAN": 0.02, "HSE06": 0.01, "DD-PBE0": 0.08, "HISS": 0.22, "HSE06, relaxed": 0.0}, "share_of_the_defect's_time_in_r²SCAN": {"100 °C": "7%", "400 °C": "4%"}, "notes": ["Here or in a minimum beside it the film itself has relaxed for good, for which 0.09 eV, from the search, was added to every method's energy."]}, {"site": "O 86 (Ga3)", "film's_change": {"furthest_move": "O by 2.19 Å", "move_over_0.5_Å": "7 O, 2 In, 2 Ga and 1 Zn", "bonds_broken": "4 In–O, 4 Ga–O and 3 Zn–O", "bonds_made": "4 In–O, 4 Ga–O and 3 Zn–O"}, "over_the_lowest_eV": {"r²SCAN": 0.1, "HSE06": 0.15, "DD-PBE0": 0.23, "HISS": 0.46, "HSE06, relaxed": 0.14}, "share_of_the_defect's_time_in_r²SCAN": {"100 °C": "20%", "400 °C": "25%"}, "notes": ["Here or in a minimum beside it the film itself has relaxed for good, for which 0.09 eV, from the search, was added to every method's energy."]}, {"site": "O 102 (InGa2)", "film's_change": {"furthest_move": "O by 1.55 Å", "move_over_0.5_Å": "12 O, 2 In and 4 Ga", "bonds_broken": "2 In–O, 6 Ga–O and 1 Zn–O", "bonds_made": "4 In–O, 4 Ga–O and 2 Zn–O"}, "over_the_lowest_eV": {"r²SCAN": 0.21, "HSE06": 0.34, "DD-PBE0": 0.45, "HISS": 0.77, "HSE06, relaxed": 0.34}, "share_of_the_defect's_time_in_r²SCAN": {"100 °C": "8%", "400 °C": "27%"}, "notes": ["Here or in a minimum beside it the film itself has relaxed for good, for which 0.33 eV, from the search, was added to every method's energy."]}, {"site": "O 148 (Ga3)", "film's_change": {"furthest_move": "O by 1.78 Å", "move_over_0.5_Å": "17 O, 2 In, 2 Zn and 5 Ga", "bonds_broken": "3 In–O, 6 Ga–O and 3 Zn–O", "bonds_made": "2 In–O, 6 Ga–O and 6 Zn–O"}, "over_the_lowest_eV": {"r²SCAN": 0.21, "HSE06": 0.0, "DD-PBE0": 0.0, "HISS": 0.0, "HSE06, relaxed": 0.0}, "share_of_the_defect's_time_in_r²SCAN": {"100 °C": "0%", "400 °C": "0%"}}], "lowest_way_across_in_r²SCAN": {"steps": 7, "sites": "O 115 (InGa2), O 121 (In2GaZn), O 102 (InGa2), O 123 (InGa2), O 93 (InGa2Zn), O 115 (InGa2)"}, "limiting_steps": [{"step": "O moves into the vacancy", "top": "a saddle", "sites": ["InGa2Zn", "InGa2"], "O_moves_Å": 1.28, "film's_change": {"furthest_move": "O by 1.61 Å", "move_over_0.5_Å": "4 O", "bonds_broken": "1 In–O, 2 Ga–O and 1 Zn–O", "bonds_made": "2 In–O and 1 Zn–O"}, "moving_O's_metals": "In at 1.98 Å (5 O), In at 2.03 Å (5 O), Zn at 2.05 Å (5 O)", "atoms_within_3.5_Å_of_the_moving_O_xyz": "O 0.00 0.00 0.00; In 0.68 1.62 0.91; In -1.39 -1.06 -1.02; Zn 1.25 -1.50 0.61; O -0.32 -2.65 0.03; O 2.56 0.05 1.17; Ga 1.27 -0.10 -2.68; O -0.03 -1.40 -2.68; O 0.45 1.63 -2.59; O -2.36 2.12 -0.36; O 0.80 1.13 2.89; O 2.12 -2.21 -1.00; O 2.19 2.53 -0.21; O -2.07 0.13 -2.68", "imaginary_wavenumber_cm⁻¹": 52, "over_the_lowest_site_eV": {"r²SCAN": 1.18, "HSE06": 1.13, "DD-PBE0": 1.2, "HISS": 1.41}, "prefactor_from_r²SCAN's_lowest_site_THz": {"100 °C": 7.3, "200 °C": 7.1, "300 °C": 7.1, "400 °C": 7.1}, "share_of_the_network's_resistance_in_r²SCAN": {"100 °C": "81%", "400 °C": "45%"}, "sets_the_barrier_in": ["r²SCAN", "HSE06"], "notes": ["Here, a run in relaxed HSE06 failed."]}, {"step": "O moves into the vacancy", "top": "a saddle", "sites": ["InGa2Zn", "In2GaZn"], "O_moves_Å": 1.95, "film's_change": {"furthest_move": "O by 1.95 Å", "move_over_0.5_Å": "4 O", "bonds_broken": "1 In–O, 2 Ga–O and 2 Zn–O", "bonds_made": "3 In–O, 1 Ga–O and 1 Zn–O"}, "moving_O's_metals": "In at 1.98 Å (5 O), In at 2.04 Å (5 O), Zn at 2.07 Å (4 O)", "atoms_within_3.5_Å_of_the_moving_O_xyz": "O 0.00 0.00 0.00; In 0.59 1.64 0.94; In -1.43 -1.10 -0.95; Zn 1.28 -1.50 0.63; O -0.27 -2.65 0.08; O 2.58 -0.02 1.21; Ga 1.24 -0.11 -2.64; O -0.06 -1.41 -2.63; O 0.42 1.61 -2.56; O 0.83 1.13 2.90; O 2.15 -2.21 -1.00; O -2.41 2.19 -0.32; O 2.16 2.51 -0.14; O -2.08 0.11 -2.62", "imaginary_wavenumber_cm⁻¹": 41, "over_the_lowest_site_eV": {"r²SCAN": 1.36, "HSE06": 1.38, "DD-PBE0": 1.46, "HISS": 1.72, "HSE06, relaxed": 1.36}, "prefactor_from_r²SCAN's_lowest_site_THz": {"100 °C": 120.0, "200 °C": 100.0, "300 °C": 98.0, "400 °C": 94.0}, "share_of_the_network's_resistance_in_r²SCAN": {"100 °C": "6%", "400 °C": "32%"}}, {"step": "the film rearranges about the defect", "top": "a shallow minimum, from which the path falls with no saddle", "sites": ["InGa2", "In2GaZn"], "O_moves_Å": 1.05, "film's_change": {"furthest_move": "O by 1.05 Å", "move_over_0.5_Å": "5 O, 1 In and 2 Zn", "bonds_broken": "2 In–O and 3 Zn–O", "bonds_made": "2 In–O, 2 Ga–O and 2 Zn–O"}, "moving_O's_metals": "In at 1.99 Å (5 O), In at 2.04 Å (5 O), Zn at 2.13 Å (5 O)", "atoms_within_3.5_Å_of_the_moving_O_xyz": "O 0.00 0.00 0.00; In 1.06 1.62 0.46; In -1.06 -0.99 -1.43; Zn 1.50 -1.49 0.27; O 0.00 -2.63 -0.44; O 2.84 0.13 0.71; O 1.12 1.15 2.47; O -2.04 2.18 -0.82; In -2.04 2.03 1.35; O 1.44 -1.43 2.57; Ga -0.15 -0.35 3.27; O 0.34 -1.31 -3.07; O -0.11 3.40 0.70", "over_the_lowest_site_eV": {"r²SCAN": 1.16, "HSE06": 1.14, "DD-PBE0": 1.23, "HISS": 1.5}, "share_of_the_network's_resistance_in_r²SCAN": {"100 °C": "11%", "400 °C": "5%"}, "notes": ["Converging it again in HSE06 moved an atom by 1.6 Å, to another structure, so that has no value."]}, {"step": "the film rearranges about the defect", "top": "a saddle", "sites": ["InGa2", "In2GaZn"], "O_moves_Å": 1.4, "film's_change": {"furthest_move": "O by 1.40 Å", "move_over_0.5_Å": "2 O", "bonds_broken": "2 In–O and 1 Ga–O", "bonds_made": "1 In–O and 1 Ga–O"}, "moving_O's_metals": "Ga at 1.81 Å (4 O), In at 2.20 Å (5 O), In at 2.50 Å (6 O)", "atoms_within_3.5_Å_of_the_moving_O_xyz": "O 0.00 0.00 0.00; Ga 0.96 0.76 -1.33; In -1.67 -0.61 1.30; In 0.50 -2.39 -0.52; O -0.17 -2.05 1.65; O 2.20 -1.60 0.30; In 0.54 1.98 1.97; O 0.35 2.52 -1.42; Zn 1.58 -1.24 2.11; O -1.10 0.89 2.62; O -1.85 1.26 -2.10; O 0.87 0.04 -3.05; O 2.80 1.08 -1.08; O 2.41 0.66 2.31; O -3.13 -1.39 0.06", "imaginary_wavenumber_cm⁻¹": 151, "over_the_lowest_site_eV": {"r²SCAN": 0.88, "HSE06": 1.1, "DD-PBE0": 1.25, "HISS": 1.74, "HSE06, relaxed": 1.1}, "prefactor_from_r²SCAN's_lowest_site_THz": {"100 °C": 520.0, "200 °C": 330.0, "300 °C": 250.0, "400 °C": 220.0}, "share_of_the_network's_resistance_in_r²SCAN": {"100 °C": "0%", "400 °C": "0%"}, "sets_the_barrier_in": ["DD-PBE0", "HISS", "HSE06, relaxed"]}], "long-range_barrier_eV": {"r²SCAN": 1.18, "HSE06": 1.13, "DD-PBE0": 1.25, "HISS": 1.74, "HSE06, relaxed": 1.1}, "its_range_across_methods": {"eV": 0.63, "percent_of_their_mean": 49}, "that_barrier_plus_the_lowest_site's_formation_energy_eV": {"r²SCAN": 3.21, "HSE06": 3.31, "DD-PBE0": 4.22, "HISS": 4.54, "HSE06, relaxed": 3.39}, "plainly_relaxed_vacancies_over_the_lowest_site_in_r²SCAN_eV": {"least": 0.3, "median": 1.56}, "level_(+2/0)_between_the_lowest_forms,_from_the_conduction_edge_eV": {"r²SCAN": 0.27, "HSE06": 0.07, "DD-PBE0": -0.31, "HISS": -0.09, "HSE06, relaxed": 0.02}, "diffusivity": {"100 °C": {"log10_of_D_in_cm²/s": {"r²SCAN": -17.7, "HSE06": -16.6, "DD-PBE0": -16.8, "HISS": -21.6, "HSE06, relaxed": -16.3}, "range_in_decades": 5.3, "log10_of_D_at_the_edge": {"r²SCAN": -17.7, "HSE06": -16.6, "DD-PBE0": -24.5, "HISS": -24.0, "HSE06, relaxed": -16.3}}, "200 °C": {"log10_of_D_in_cm²/s": {"r²SCAN": -14.4, "HSE06": -13.5, "DD-PBE0": -13.6, "HISS": -17.0, "HSE06, relaxed": -13.3}, "range_in_decades": 3.8, "log10_of_D_at_the_edge": {"r²SCAN": -14.4, "HSE06": -13.5, "DD-PBE0": -19.5, "HISS": -18.9, "HSE06, relaxed": -13.3}}, "300 °C": {"log10_of_D_in_cm²/s": {"r²SCAN": -12.3, "DD-PBE0": -11.6, "HISS": -14.0}, "range_in_decades": 2.7, "log10_of_D_at_the_edge": {"r²SCAN": -12.3}}, "400 °C": {"log10_of_D_in_cm²/s": {"r²SCAN": -10.8, "HSE06": -10.2, "DD-PBE0": -10.2, "HISS": -12.0, "HSE06, relaxed": -10.0}, "range_in_decades": 2.0, "log10_of_D_at_the_edge": {"r²SCAN": -10.8, "HSE06": -10.2, "DD-PBE0": -13.8, "HISS": -13.2, "HSE06, relaxed": -10.0}}}, "Arrhenius_fit_of_D": {"activation_energy_eV": {"r²SCAN": 1.14, "HSE06": 1.08, "DD-PBE0": 1.09, "HISS": 1.6, "HSE06, relaxed": 1.05}, "log10_of_D0_in_cm²/s": {"r²SCAN": -2.3, "HSE06": -2.1, "DD-PBE0": -2.0, "HISS": 0.1, "HSE06, relaxed": -2.0}}, "notes": ["The defect was undone at 37 minima of charge +2, and gains of up to 0.90 eV were added back at 22 of all 601. Without that, r²SCAN's barrier in the search would be 1.60 eV and not 1.17.", "In the search's r²SCAN a refused minimum lay 0.13 eV (11% of the long-range barrier) under the lowest site, in a film that had relaxed for good, with the gain that was then known added back. It wasn't kept, as its own or a neighbouring minimum's test found a still lower film, though it may not have taken all that gain.", "At 1 of these sites and saddles the modes failed, or didn't suit a minimum or a saddle, so the others' stand in.", "At 2 of the converged sites and tops the run in relaxed HSE06 failed or moved away, so the HSE06 single point stands in, plus the others' mean change on relaxing."], "run_times": ["rough r²SCAN relaxations of a search, in our DFT code, 107 runs (174 atoms): 49 to 1,657 s each on 4 vCPUs (AMD EPYC, Intel Xeon).", "rough r²SCAN searches for saddles, from guesses or nudged elastic bands, with their descents, in our DFT code, 492 runs (173 atoms): 115 to 4,968 s each on 4 vCPUs (AMD EPYC, Intel Xeon).", "rough r²SCAN searches for saddles, from guesses or nudged elastic bands, with their descents, in our DFT code, 36 runs (173 atoms): 26 to 101 s each on one H200.", "rough r²SCAN relaxations of a search, in our DFT code, 54 runs (174 atoms): 8 to 27 s each on one H200.", "rough r²SCAN relaxations of a search, in our DFT code, 2 runs (174 atoms): 11 to 22 s each on one H100.", "rough r²SCAN nudged elastic bands with twice the images, and their saddles and descents, in our DFT code, 2 runs (173 atoms): 369 to 2,254 s each on 8 vCPUs (AMD EPYC, Intel Xeon).", "r²SCAN relaxation and single point, in our DFT code, 7 runs (173 atoms): 225 to 906 s each on 8 vCPUs (AMD EPYC, Intel Xeon).", "single points in HSE06, DD-PBE0, HISS, with the search for lower states, in our DFT code, 16 runs (173 atoms): 41 to 70 s each on one H100.", "HSE06 relaxation and single point, in our DFT code, 7 runs (173 atoms): 23 to 30 s each on one H100.", "the whole cell's rough r²SCAN force constants, by finite differences, in our DFT code, 15 runs (173 atoms): 143 to 193 s each on one H100.", "r²SCAN saddle search and single point, in our DFT code, 9 runs (173 atoms): 239 to 1,021 s each on 8 vCPUs (AMD EPYC, Intel Xeon).", "HSE06 saddle search and single point, in our DFT code, 8 runs (173 atoms): 31 to 106 s each on one H100.", "the molecule O₂ in each method, in our DFT code (2 atoms): 42 s on one H200."]}